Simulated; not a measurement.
{"formula": "Pb6(BP4O16)(PO4)", "space_group": "P-4", "property": "Bader charges", "method": {"name": "r²SCAN, with Bader's analysis of the density", "program": "our DFT code", "known_error": "In our tests on over 100 crystals, our DFT code's and VASP's mean charges of an element differed by 0.01 e in the median, and by about 0.3 e at most, in perchlorates, where our DFT code's match a calculation with all the electrons."}, "notes": ["Sites are numbered by element in the order of the structure's list, and are given only where an element's atoms differ by 0.05 e or more.", "A Bader charge is not an oxidation state: in a salt it's usually smaller, and in an alloy it also counts how the atoms share the space.", "Our own script averages the atoms' charges, and gives any maximum of the density on a bond between two like atoms of a non-metal or metalloid to those atoms.", "The values leave out spin–orbit coupling.", "The remaining notes are on the crystal's structure and ground state.", "The gap in r²SCAN is typically 20 to 30% too narrow, by our tests.", "With spin–orbit coupling a gap in r²SCAN is usually too narrow, so it needn't be nearer the real one than the gap without."], "caution": "The crystal's structure or ground state is in some doubt; see the notes after the results.", "values": {"mean_charges_e": {"Pb": 1.54, "B": 2.46, "P": 3.86, "O": -1.55}, "charges_of_unlike_sites_e": {"O1": -1.53, "O2": -1.62, "O3": -1.55, "O4": -1.53, "O5": -1.52}, "mean_basin_volumes_Å3": {"Pb": 22.1, "B": 1.1, "P": 2.8, "O": 15.4}}, "structure": {"cell": {"a": 6.992, "c": 9.591}, "sites": [["Pb", "2g", 0, 0.5, 0.4698], ["Pb", "4h", 0.2711, 0.3382, 0.8218], ["B", "1a", 0, 0, 0], ["P", "1d", 0.5, 0.5, 0.5], ["P", "4h", 0.1974, 0.2212, 0.1988], ["O", "4h", 0.007, 0.2777, 0.2653], ["O", "4h", 0.0621, 0.8369, 0.917], ["O", "4h", 0.1283, 0.6629, 0.7006], ["O", "4h", 0.2954, 0.3885, 0.1217], ["O", "4h", 0.3452, 0.5973, 0.4092]], "relaxed_in": "r²SCAN", "starting_structure": "a guess, made by putting other elements into another crystal's structure, and relaxing or resizing it with learned potentials"}, "ground_state": {"method": "r²SCAN", "program": "our DFT code", "energy_above_hull_meV_per_atom": 0, "magnetic_order": "none"}, "notes_on_the_results": {"notes": ["The basins leave out 3% of the cell, where the density is under 0.001 electrons per bohr³.", "The remaining notes are on the crystal's structure and ground state.", "Learned potentials relaxed some other structures of this formula and put them higher, and DFT didn't calculate them, so one may still be lower."]}, "run_times": {"this_property": ["Our DFT code, r²SCAN single point with Bader charges (32 atoms, 96 k-points): 28 s on 16 vCPUs (Intel Xeon)."]}}